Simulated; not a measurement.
{"series": "Adsorption of SiH2(NHtBu)2 on hydroxylated (0001) faces of semiconductors", "what_changes": "the compound", "about": "These values are gathered from the members' own records, and the series may have further members that aren't given here. A pair of members is compared in the methods that have both. The methods disagree on it if two put it in opposite orders, each by more than any stated margin, and it's otherwise too close to tell if one is within that margin. Signs are counted likewise. A percentage is null where the mean size is within the margin. Agreement between methods doesn't show that they're right.", "quantities": [{"quantity": "adsorption energy, in eV", "methods_and_checks": ["Plane-wave PAW DFT, with one adsorbate in a periodic slab's cell. A learned potential proposed the poses, r²SCAN+rVV10 relaxed the best, and the other functionals took its lowest structure, which they relaxed again on metals and left as it was elsewhere, so another form may be lower in them. Each value is for the lowest structure found in which the adsorbate stays whole, counted from the clean slab and the free adsorbate, and is negative for binding. A member that reacted in every start, or in effect in its lowest structure, is missing. Reactions weren't searched for and no barrier was calculated, so a member with no remark on a lower product may be only metastable too. Members can also differ in their cell, as each one's coverage shows, and unlike surfaces in their slab's thickness and in how fully they're ended."], "members": [{"member": "4H-SiC(0001), with one OH on each top Si atom", "note": "0.6 per nm²; hydrogen-bonded; its class is unchecked against measurements", "r²SCAN+rVV10": -0.7, "rev-vdW-DF2": -0.61, "RPBE-D3": -0.65, "HSE06-D3": -0.71, "ωB97M-V": -0.77}, {"member": "GaN(0001), with OH on three in four of the top Ga atoms and H₂O on the rest", "note": "1.0 per nm²; hydrogen-bonded; counted from a metastable form of the clean slab; its class is unchecked against measurements", "r²SCAN+rVV10": -0.89, "rev-vdW-DF2": -0.76, "RPBE-D3": -0.78, "HSE06-D3": -0.9, "ωB97M-V": -0.9}, {"member": "hydroxylated wurtzite ZnO(0001), with 5.6 bridging OH per nm²", "note": "0.7 per nm²; Si bonded to the surface's O at 1.71 Å, hydrogen-bonded, with 6 Zn–O bonds of the slab opened; its class is unchecked against measurements", "r²SCAN+rVV10": -2.19, "rev-vdW-DF2": -1.85, "RPBE-D3": -2.46, "HSE06-D3": -2.34, "ωB97M-V": -2.07}], "agreement": {"margin": 0.05, "all methods": {"on_each_member's_sign": {"agree": 3, "disagree": 0}, "on_each_pair's_order": {"agree": 3, "disagree": 0}}, "rev-vdW-DF2 against r²SCAN+rVV10": {"on_each_member's_sign": {"agree": 3, "disagree": 0}, "on_each_pair's_order": {"agree": 3, "disagree": 0}, "mean_difference": 0.187, "mean_absolute_difference_as_percent_of_the_mean_size": 14.8, "mean_absolute_difference_in_changes_between_members_as_percent_of_their_mean_size": 16.8}, "RPBE-D3 against r²SCAN+rVV10": {"on_each_member's_sign": {"agree": 3, "disagree": 0}, "on_each_pair's_order": {"agree": 3, "disagree": 0}, "mean_difference": -0.0367, "mean_absolute_difference_as_percent_of_the_mean_size": 11.4, "mean_absolute_difference_in_changes_between_members_as_percent_of_their_mean_size": 25.5}, "HSE06-D3 against r²SCAN+rVV10": {"on_each_member's_sign": {"agree": 3, "disagree": 0}, "on_each_pair's_order": {"agree": 3, "disagree": 0}, "mean_difference": -0.0567, "mean_absolute_difference_as_percent_of_the_mean_size": 4.5, "mean_absolute_difference_in_changes_between_members_as_percent_of_their_mean_size": 9.4}, "ωB97M-V against r²SCAN+rVV10": {"on_each_member's_sign": {"agree": 3, "disagree": 0}, "on_each_pair's_order": {"agree": 3, "disagree": 0}, "mean_difference": 0.0133, "mean_absolute_difference_as_percent_of_the_mean_size": 5.3, "mean_absolute_difference_in_changes_between_members_as_percent_of_their_mean_size": 12.8}}}]}